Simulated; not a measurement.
{"series": "Wet etching by water, helped by HF, with 3 further water molecules: Si–OSiH₃, with OH or CH₃ on the centre", "what_changes": "the number of CH₃ groups on the centre", "about": "These values are gathered from the members' own records, and the series may have further members that aren't given here. A pair of members is compared in the methods that have both. The methods disagree on it if two put it in opposite orders, each by more than any stated margin, and it's otherwise too close to tell if one is within that margin. Signs are counted likewise. A percentage is null where the mean size is within the margin. Agreement between methods doesn't show that they're right.", "quantities": [{"quantity": "the free-energy barrier at 25 °C, in kJ/mol, as the largest rise from the separate reactants, their complex or an intermediate", "methods_and_checks": ["Each cluster is a free molecule, whose name gives the bond that breaks after a dash, or as atoms 1 and 2 of its SMILES, and one step's rate isn't a film's etch rate. The functionals' values are def2-TZVPD single points by PySCF 2.15.1, in SMD water unless another continuum is named, on B3LYP-D4's structures, which a learned potential proposed, and with B3LYP-D4's vibrations. Any CCSD(T) is Psi4 1.11's DLPNO, with MP2's correction to the basis limit and ωB97M-V's solvation. The separate reactants are the cluster alone, and the etchant with its waters, each at 1 mol/L but for water, which is pure. Every method's barrier is along the path whose top is the lowest found by ωB97M-V, though it may start from a minimum beside that path, and every method's highest free energy is on that same path, which needn't be the lowest by the other methods. These calculations missed their check against measurements. ωB97M-V's barriers are 13 kJ/mol (17%) off on average for molecules in water, and order 49 of 53 clearly different pairs rightly, but its differences are about as far off as the measured ones are large. Against films' etch rates it's 27 kJ/mol (30%) off for Si, Ge and their compounds, and 44 (54%) too low for metals' oxides. It orders only 24 of 35 clear pairs of films rightly, and wrongly makes nitride faster than silica in dilute HF, and Ge slower than Si in H₂O₂.", "Water's own path also runs in such a bath, so a barrier above water's doesn't mean that this etchant slows the step."], "members": [{"member": "Si(OH)₃–OSiH₃", "note": "Associative.", "ωB97M-V": 86.9, "PBE0-D3(BJ)": 84.0, "r²SCAN-D4": 76.5, "LC-ωPBE-D3(BJ)": 87.8, "ωB97M-V in C-PCM": 96.5}, {"member": "Si(CH₃)(OH)₂–OSiH₃", "note": "Direct.", "ωB97M-V": 96.3, "PBE0-D3(BJ)": 92.9, "r²SCAN-D4": 83.0, "LC-ωPBE-D3(BJ)": 94.3, "ωB97M-V in C-PCM": 103.5}, {"member": "Si(CH₃)₃–OSiH₃", "note": "Direct.", "ωB97M-V": 108.2, "PBE0-D3(BJ)": 111.7, "r²SCAN-D4": 106.7, "LC-ωPBE-D3(BJ)": 109.7, "ωB97M-V in C-PCM": 118.7}], "agreement": {"margin": 4.0, "all methods": {"on_each_member's_sign": {"agree": 3, "disagree": 0}, "on_each_pair's_order": {"agree": 3, "disagree": 0}}, "PBE0-D3(BJ) against ωB97M-V": {"on_each_member's_sign": {"agree": 3, "disagree": 0}, "on_each_pair's_order": {"agree": 3, "disagree": 0}, "mean_difference": -0.933, "mean_absolute_difference_as_percent_of_the_mean_size": 3.4, "mean_absolute_difference_in_changes_between_members_as_percent_of_their_mean_size": 32.4}, "r²SCAN-D4 against ωB97M-V": {"on_each_member's_sign": {"agree": 3, "disagree": 0}, "on_each_pair's_order": {"agree": 3, "disagree": 0}, "mean_difference": -8.4, "mean_absolute_difference_as_percent_of_the_mean_size": 8.6, "mean_absolute_difference_in_changes_between_members_as_percent_of_their_mean_size": 55.4}, "LC-ωPBE-D3(BJ) against ωB97M-V": {"on_each_member's_sign": {"agree": 3, "disagree": 0}, "on_each_pair's_order": {"agree": 3, "disagree": 0}, "mean_difference": 0.133, "mean_absolute_difference_as_percent_of_the_mean_size": 1.5, "mean_absolute_difference_in_changes_between_members_as_percent_of_their_mean_size": 16.4}, "ωB97M-V in C-PCM against ωB97M-V": {"on_each_member's_sign": {"agree": 3, "disagree": 0}, "on_each_pair's_order": {"agree": 3, "disagree": 0}, "mean_difference": 9.1, "mean_absolute_difference_as_percent_of_the_mean_size": 9.4, "mean_absolute_difference_in_changes_between_members_as_percent_of_their_mean_size": 15.5}}}, {"quantity": "the path's highest free energy above the separate reactants at 25 °C, in kJ/mol", "methods_and_checks": ["Each cluster is a free molecule, whose name gives the bond that breaks after a dash, or as atoms 1 and 2 of its SMILES, and one step's rate isn't a film's etch rate. The functionals' values are def2-TZVPD single points by PySCF 2.15.1, in SMD water unless another continuum is named, on B3LYP-D4's structures, which a learned potential proposed, and with B3LYP-D4's vibrations. Any CCSD(T) is Psi4 1.11's DLPNO, with MP2's correction to the basis limit and ωB97M-V's solvation. The separate reactants are the cluster alone, and the etchant with its waters, each at 1 mol/L but for water, which is pure. Every method's barrier is along the path whose top is the lowest found by ωB97M-V, though it may start from a minimum beside that path, and every method's highest free energy is on that same path, which needn't be the lowest by the other methods. These calculations missed their check against measurements. ωB97M-V's barriers are 13 kJ/mol (17%) off on average for molecules in water, and order 49 of 53 clearly different pairs rightly, but its differences are about as far off as the measured ones are large. Against films' etch rates it's 27 kJ/mol (30%) off for Si, Ge and their compounds, and 44 (54%) too low for metals' oxides. It orders only 24 of 35 clear pairs of films rightly, and wrongly makes nitride faster than silica in dilute HF, and Ge slower than Si in H₂O₂.", "Water's own path also runs in such a bath, so a barrier above water's doesn't mean that this etchant slows the step."], "members": [{"member": "Si(OH)₃–OSiH₃", "ωB97M-V": 86.9, "PBE0-D3(BJ)": 84.0, "r²SCAN-D4": 76.5, "LC-ωPBE-D3(BJ)": 87.8, "ωB97M-V in C-PCM": 96.5}, {"member": "Si(CH₃)(OH)₂–OSiH₃", "ωB97M-V": 96.3, "PBE0-D3(BJ)": 92.9, "r²SCAN-D4": 83.0, "LC-ωPBE-D3(BJ)": 94.3, "ωB97M-V in C-PCM": 103.5}, {"member": "Si(CH₃)₃–OSiH₃", "ωB97M-V": 108.2, "PBE0-D3(BJ)": 111.7, "r²SCAN-D4": 106.7, "LC-ωPBE-D3(BJ)": 109.7, "ωB97M-V in C-PCM": 118.7}], "agreement": {"margin": 4.0, "all methods": {"on_each_member's_sign": {"agree": 3, "disagree": 0}, "on_each_pair's_order": {"agree": 3, "disagree": 0}}, "PBE0-D3(BJ) against ωB97M-V": {"on_each_member's_sign": {"agree": 3, "disagree": 0}, "on_each_pair's_order": {"agree": 3, "disagree": 0}, "mean_difference": -0.933, "mean_absolute_difference_as_percent_of_the_mean_size": 3.4, "mean_absolute_difference_in_changes_between_members_as_percent_of_their_mean_size": 32.4}, "r²SCAN-D4 against ωB97M-V": {"on_each_member's_sign": {"agree": 3, "disagree": 0}, "on_each_pair's_order": {"agree": 3, "disagree": 0}, "mean_difference": -8.4, "mean_absolute_difference_as_percent_of_the_mean_size": 8.6, "mean_absolute_difference_in_changes_between_members_as_percent_of_their_mean_size": 55.4}, "LC-ωPBE-D3(BJ) against ωB97M-V": {"on_each_member's_sign": {"agree": 3, "disagree": 0}, "on_each_pair's_order": {"agree": 3, "disagree": 0}, "mean_difference": 0.133, "mean_absolute_difference_as_percent_of_the_mean_size": 1.5, "mean_absolute_difference_in_changes_between_members_as_percent_of_their_mean_size": 16.4}, "ωB97M-V in C-PCM against ωB97M-V": {"on_each_member's_sign": {"agree": 3, "disagree": 0}, "on_each_pair's_order": {"agree": 3, "disagree": 0}, "mean_difference": 9.1, "mean_absolute_difference_as_percent_of_the_mean_size": 9.4, "mean_absolute_difference_in_changes_between_members_as_percent_of_their_mean_size": 15.5}}}]}